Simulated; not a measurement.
{"formula": "BaAu2F12", "space_group": "P-4m2", "property": "Pockels effect", "method": {"name": "r²SCAN perturbation theory for χ⁽²⁾, the Raman tensors and the Born charges, and r²SCAN+rVV10 finite displacements for the vibrations at Γ, in a clamped cell at 0 K and at low optical frequency", "program": "The DFT code, with our own scripts for combining those by Veithen, Gonze and Ghosez's formula", "known_error": "The error of these figures isn't known, since our tests against measurement counted no such run."}, "notes": ["A direction in square brackets is a lattice vector's.", "The values leave out spin–orbit coupling.", "The remaining notes are on the crystal's structure and ground state.", "In our tests on compounds of Rh, Ir, Pd, Pt or Au with oxygen or a halogen, the gap in r²SCAN+rVV10 was typically 30 to 50% narrower than HSE06's, which may itself be too wide."], "structure": {"cell": {"a": 6.223, "c": 6.505}, "sites": [["Ba", "1a", 0, 0, 0], ["Au", "2g", 0, 0.5, 0.2818], ["F", "2g", 0, 0.5, 0.5722], ["F", "2g", 0, 0.5, 0.9858], ["F", "8l", 0.2075, 0.2735, 0.2735]], "relaxed_in": "r²SCAN+rVV10", "starting_structure": "a guess, made by putting other elements into another crystal's structure, and relaxing or resizing it with learned potentials"}, "values": {"largest_r_pm_per_V": null, "largest_n3r_pm_per_V": null, "largest_n3r_over_the_permittivity_along_the_field_pm_per_V": null}, "ground_state": {"method": "r²SCAN+rVV10", "program": "dft", "energy_above_hull_meV_per_atom": 20, "magnetic_order": "none"}, "notes_on_the_results": {"notes": ["This run failed a check, so its figures are only in these notes, as calculated, and aren't given as values. The clamped permittivity, which follows the same vibrations, rests on a polar vibration so soft, at 28 cm⁻¹, that a small error in the forces would change it by more than a fifth. That vibration's kinetic energy is 76% F and 16% Ba. The polar vibrations' springs are so weak, above all that of the one at 28 cm⁻¹, that an error of 0.06 eV/Å² in the force constants could change the result by more than a quarter.", "The electrons' response keeps r²SCAN's own gap, which is about 2.4 eV on its k-mesh, though a mesh can miss the band edges. The cell is clamped, as above its acoustic resonances, so the part that a piezoelectric strain adds is left out.", "r in pm/V, with its electrons' and its ions' parts in brackets, and x, y and z along a, b and c: r₅₁ = +5.68 (+0.44, +5.24), r₁₃ = +1.17 (+0.44, +0.74), and symmetry gives the rest.", "The largest coefficient for any polarisation of the light and direction of the field is 5.71 pm/V, for light polarised along [101] and a field at θ = 84° from z and φ = 0° from x. The clamped permittivity along that field is 7.13.", "Of that coefficient, taken as positive, the electrons give +0.45 pm/V and the ions +5.25. The ions' largest parts come from the vibrations at 28 cm⁻¹ (+3.28 pm/V, with its kinetic energy 76% on F and 16% on Ba), 54 cm⁻¹ (+0.97 pm/V, with 46% on Au, 35% on F and 19% on Ba) and 216 cm⁻¹ (+0.74 pm/V, with 100% on F). With the force constants stiffer by an assumed error of 0.06 eV/Å², the largest r would be about 4.06 pm/V. With them as much softer, it could change far more.", "The electrons' refractive index n at low frequency is 1.572 for light polarised across c and 1.574 along it. A field E changes the refractive index n by −n³rE/2.", "The product n³r reaches 22.2 pm/V, for about the same light and field as r.", "The ratio of n³r to the clamped permittivity along the field reaches 3.24 pm/V, for light polarised at θ = 47° from z and φ = 0° from x, and a field at θ = 55° from z and φ = 0° from x. There n is 1.573, the clamped permittivity is 5.98, and r is 4.98 pm/V, of which the electrons give +0.49 pm/V and the ions +4.49. The ions' largest parts come from the vibrations at 28 cm⁻¹ (+2.68 pm/V, with its kinetic energy 76% on F and 16% on Ba) and 54 cm⁻¹ (+0.79 pm/V, with 46% on Au, 35% on F and 19% on Ba). With the force constants stiffer by an assumed error of 0.06 eV/Å², the r in the largest n³r over the permittivity would be about 3.64 pm/V. With them as much softer, it could change far more.", "The remaining notes are on the crystal's structure and ground state.", "The crystal lies 20 meV per atom above another structure of this formula, one built by analogy with a form of BaSb₂F₁₂, in space group P1."]}, "run_times": {"this_property": ["r²SCAN DFPT Raman tensors and χ⁽²⁾ with their ground state (15 atoms, 4×4×4 k-mesh, 5×5×5 k-mesh for the density and further k-points of its own for the field's response): 85 s on 16 vCPUs (AMD EPYC).", "r²SCAN+rVV10 finite-difference Γ-point phonons with their ground state (15 atoms, 54 k-points): 27 s on 16 vCPUs (AMD EPYC).", "r²SCAN DFPT permittivity and Born charges with their ground state (15 atoms, 54 k-points, further k-points of its own for the field's response): 29 s on 16 vCPUs (AMD EPYC).", "Together these used 38 vCPU-minutes."]}}